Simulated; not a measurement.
{"material": "Pm-3m TmIn₃(111) on P6₃/mmc Li₃P(0001)", "family": "metals on semiconductors and insulators", "design": {"substrate": "Li3P", "film": "TmIn3", "fit": 1}, "method": "One abrupt interface between two stoichiometric slabs in vacuum, at 0 K, with the film strained to the substrate. Indices are on the axes of each space group's standard setting. Each crystal was relaxed beforehand in r²SCAN+rVV10 in VASP. The learned potential PET-MAD ranked its faces and endings, and with D3 chose the arrangement, and but for magnetic metals and some other magnets set the film's thinning and inner displacements and each slab's far face, which DFT holds as they are. r²SCAN+rVV10 in our DFT code (PAW, 480 eV, dipole correction) relaxed up to 6 Å on each side of the interface, and the same atoms of each slab alone, for up to three pairs of endings. The values are those of the pair with the highest work of separation less the cost of its two cuts, which is the potential's less what the bare slabs gain in DFT. Band edges are those of the unstrained bulk crystals in HSE06, plus any spin–orbit shift from r²SCAN in VASP, lined up by the atoms' potentials in each slab's middle, and followed to the interface along any field there.", "check_against_measurements": {"summary": "The barriers were compared with published measurements on 249 pairs, whatever face was measured and with a pair's two barriers related by its measured gap, and were 0.45 eV off for electrons and 0.53 for holes (root mean square), with the largest misses on wide gaps. Their differences between two substrates under one metal beat predicting none, though for electrons only narrowly without the gaps of over 5 eV, but those between two metals on one substrate didn't: they were 0.44 eV off against 0.38, though 70% of those measured at 0.2 eV or more had the right sign. The works were compared with those of 62 pairs, mostly from liquid drops on ceramics or glass and then raised by 28% (the median by which the solid metals' calculated surface energies exceed their liquids' measured surface tensions), and were 0.76 J/m² too high on average, most of all on nitrides, SiC and diamond, and their differences were worse than predicting none (1.04 against 0.54 J/m²). The dipole is unchecked. Where two metals' barriers were calculated to differ by 0.65 eV or more, the measured difference was typically a third of that, so a ranking of metals is the calculation's, and may not hold in real contacts. The 25 electron barriers that were calculated at 0.6 eV or less, with 1.5 eV or more for holes, were 0.5 eV too low on average. About a fifth of the library was added after this comparison: most of its magnets, ordered alloys and semimetals, every crystal of over 24 atoms, and those with Pr, Nd or a noble gas. Eleven electron barriers with those metals, seven of them Cr's, were then 0.77 eV off, or 0.43 without Cr on BN, which was 2.2 eV too low. Three more were stopped unfinished.", "properties": {"electron barrier": {"bar": "missed, with an error in a change of substrate of 0.63 eV, against a bar of 0.40 and 1.31 for predicting no change", "least_change_taken_as_resolved": "0.65 eV"}, "hole barrier": {"bar": "missed, with an error in a change of substrate of 0.80 eV, against a bar of 0.40 and 1.71 for predicting no change", "least_change_taken_as_resolved": "0.8 eV"}}, "failed": {"a barrier's change between two metals on one substrate": "an error of 0.44 eV, against a bar of 0.40 and 0.38 for predicting no change", "work of separation": "an error in a change of 1.04 J/m², against a bar of 0.45 and 0.54 for predicting no change"}}, "known_limit": "Against measurements of liquid metals on crystals with a gap, this method's works of separation did worse than predicting no change. They are those of ideal, clean faces, and can be many times the measured ones, above all on diamond, SiC and nitrides. Where our DFT code holds a lanthanide's 4f shell in the core, it uses pslibrary's PAW files with an added f projector. That projector was set by agreement with VASP, so a repeat in VASP isn't wholly independent.", "warnings": ["The 4f electrons of Tm are held in the core, as for a trivalent atom, by pslibrary's PAW files with an added f projector that was set by agreement with VASP.", "Nothing tests how far the two crystals would react in time, or whether this interface could be grown. Other faces, endings or oxygen contents can give very different values."], "substrate": {"formula": "Li3P", "space_group": "P6_3/mmc", "lattice_lengths_A": [4.221, 4.221, 7.534], "face": "(0001)", "cells_in_the_ending": 1, "outer_planes_before_relaxing": "Li, LiP at 1.3 Å, Li at 2.5 Å", "on_the_relaxed_bare_face": "each element's outermost atom lies at a depth of 0.0 Å for Li and 1.1 Å for P", "hse06_gap_eV": 1.28, "r2scan_rvv10_gap_without_spin_orbit_coupling_eV": 1.05, "spin_orbit_coupling_included": false, "bare_ionisation_energy_eV": 3.4, "bare_electron_affinity_eV": 2.11}, "film": {"formula": "TmIn3", "space_group": "Pm-3m", "lattice_lengths_A": [4.554, 4.554, 4.554], "face": "(111)", "cells_in_the_ending": 1, "outer_planes_before_relaxing": "TmIn₃, TmIn₃ at 2.6 Å", "on_the_relaxed_bare_face": "each element's outermost atom lies at a depth of 0.0 Å for In and 0.3 Å for Tm", "note": "The lattice lengths are the unstrained crystal's, and the bare levels the strained film's.", "bare_work_function_eV": 4.12}, "fit": "3 cells of TmIn₃(111) on 7 of Li₃P(0001), with [1-21] along [5-4-10], in 108.0 Å² and 228 atoms; the film is strained by +0.1% and +0.1% in the plane and +0.1% along its normal", "values": {"electron_barrier_eV": 0.21, "hole_barrier_eV": 1.08, "work_of_separation_J_per_m2": 0.6, "shortest_distance_across_A": 2.66, "interface_dipole_eV": 1.8}, "standard_errors": {}, "definitions": {"electron_barrier_eV": "The substrate's conduction edge less the Fermi level.", "hole_barrier_eV": "The Fermi level less the substrate's valence edge.", "work_of_separation_J_per_m2": "The energy to part the interface into two relaxed slabs, with the film still strained.", "shortest_distance_across_A": "The shortest distance between an atom of the substrate and one of the film.", "interface_dipole_eV": "How far joining raises the film's levels against the substrate's, from where a common vacuum level puts them."}, "search": ["the learned potential PET-MAD, with D3's dispersion, relaxed 32 placings, and has a work of separation of 0.90 J/m² for this one", "Li₃P ends, before relaxing and in one cell of its face, in Li, LiP at 1.3 Å, Li at 2.5 Å", "TmIn₃ ends, before relaxing and in one cell of its face, in TmIn₃, TmIn₃ at 2.6 Å", "the potential has no spin, and was given Y in place of Tm"], "other_endings": [], "bonding": "shortest distance across 2.66 Å (In–Li, the film's atom first); contacts within 1.17 times their covalent radii and 0.7 Å of both atoms' shortest: In–Li 12.0 per nm² at 2.66–3.15 Å, Tm–Li 2.8 per nm² at 3.05–3.06 Å, Tm–P 1.9 per nm² at 3.44–3.46 Å", "structure": {"cell_A": [[-2.111, 10.967, 0.0], [-8.442, -7.311, 0.0], [0.0, 0.0, 48.0]], "symbols": "Li Li P Li Li Li P Li Li Li P Li Li Li P Li Li Li P Li Li Li P Li Li Li P Li Li Li P Li Li Li P Li Li Li P Li Li Li P Li Li Li P Li Li Li P Li Li Li P Li Li Li P Li Li Li P Li Li Li P Li Li Li P Li Li Li P Li Li Li P Li Li Li P Li Li Li P Li Li Li P Li Li Li P Li Li Li P Li Li Li P Li Li Li P Li Li Li P Li Li Li P Li Li Li P Li Li Li P Li Li Li P Li Li Li P Li Li Li P Li Li Li P Li Li Li P Li Li Li P Li Li Li P Li Li Li P Li Li Li P Li Li Li P Li Li Li P Li Tm In In In Tm In In In Tm In In In Tm In In In Tm In In In Tm In In In Tm In In In Tm In In In Tm In In In Tm In In In Tm In In In Tm In In In Tm In In In Tm In In In Tm In In In", "substrate_atoms": 168, "positions_from_the_learned_potential_A": [[-4.22, -2.44, 6.94], [-6.33, -3.66, 8.19], [-6.33, -1.22, 8.08], [-4.22, -2.44, 9.37], [-6.33, -1.22, 10.6], [-6.33, -3.66, 11.84], [-4.22, -2.44, 11.84], [-6.33, -1.22, 13.09], [-4.22, -2.44, 14.36], [-6.33, -3.66, 15.61], [-6.33, -1.22, 15.61], [-4.22, -2.44, 16.86], [-6.33, -1.22, 18.12], [-6.33, -3.66, 19.37], [-4.22, -2.44, 19.37], [-6.33, -1.22, 20.62], [-4.22, -2.44, 21.89], [-6.33, -3.66, 23.1], [-6.33, -1.23, 23.12], [-4.2, -2.42, 24.29], [-6.3, -1.2, 25.57], [-6.35, -3.65, 27.29], [-4.23, -2.48, 26.77], [-6.37, -1.17, 27.97], [-6.33, 1.22, 6.94], [-8.44, -0.0, 8.19], [-8.44, 2.44, 8.08], [-6.33, 1.22, 9.37], [-8.44, 2.44, 10.6], [-8.44, 0.0, 11.84], [-6.33, 1.22, 11.84], [-8.44, 2.44, 13.09], [-6.33, 1.22, 14.36], [-8.44, 0.0, 15.61], [-8.44, 2.44, 15.61], [-6.33, 1.22, 16.86], [-8.44, 2.44, 18.12], [-8.44, 0.0, 19.37], [-6.33, 1.22, 19.37], [-8.44, 2.44, 20.62], [-6.33, 1.22, 21.89], [-8.44, -0.0, 23.11], [-8.45, 2.44, 23.12], [-6.34, 1.22, 24.32], [-8.44, 2.42, 25.58], [-8.45, 0.04, 26.86], [-6.33, 1.22, 26.78], [-8.37, 2.43, 27.97], [-2.11, 1.22, 6.94], [-4.22, -0.0, 8.19], [-4.22, 2.44, 8.08], [-2.11, 1.22, 9.37], [-4.22, 2.44, 10.6], [-4.22, 0.0, 11.84], [-2.11, 1.22, 11.84], [-4.22, 2.44, 13.09], [-2.11, 1.22, 14.36], [-4.22, 0.0, 15.61], [-4.22, 2.44, 15.61], [-2.11, 1.22, 16.86], [-4.22, 2.44, 18.12], [-4.22, 0.0, 19.37], [-2.11, 1.22, 19.37], [-4.22, 2.44, 20.62], [-2.11, 1.22, 21.89], [-4.22, 0.02, 23.11], [-4.21, 2.45, 23.12], [-2.1, 1.29, 24.41], [-4.26, 2.43, 25.58], [-4.26, -0.02, 26.9], [-2.16, 1.14, 27.14], [-4.25, 2.39, 27.98], [-4.22, 4.88, 6.94], [-6.33, 3.66, 8.19], [-6.33, 6.09, 8.08], [-4.22, 4.87, 9.37], [-6.33, 6.09, 10.6], [-6.33, 3.66, 11.84], [-4.22, 4.87, 11.84], [-6.33, 6.09, 13.09], [-4.22, 4.87, 14.36], [-6.33, 3.66, 15.61], [-6.33, 6.09, 15.61], [-4.22, 4.87, 16.86], [-6.33, 6.09, 18.12], [-6.33, 3.66, 19.37], [-4.22, 4.87, 19.37], [-6.33, 6.09, 20.62], [-4.22, 4.87, 21.89], [-6.34, 3.65, 23.11], [-6.33, 6.09, 23.11], [-4.25, 4.88, 24.29], [-6.49, 6.12, 25.52], [-6.3, 3.65, 26.87], [-4.18, 4.89, 26.77], [-6.12, 6.14, 27.78], [-8.44, 4.88, 6.94], [-0.0, -0.0, 8.19], [-8.44, -4.87, 8.08], [-8.44, 4.87, 9.37], [-8.44, -4.87, 10.6], [0.0, 0.0, 11.84], [-8.44, 4.87, 11.84], [-8.44, -4.87, 13.09], [-8.44, 4.87, 14.36], [0.0, 0.0, 15.61], [-8.44, -4.87, 15.61], [-8.44, 4.87, 16.86], [-8.44, -4.87, 18.12], [0.0, 0.0, 19.37], [-8.44, 4.87, 19.37], [-8.44, -4.87, 20.62], [-8.44, 4.87, 21.89], [-0.01, 0.0, 23.1], [-8.44, -4.87, 23.26], [-8.51, 4.86, 24.41], [-8.44, -4.87, 25.85], [-8.44, -7.3, 27.32], [-8.35, 4.88, 27.14], [-8.46, -4.86, 28.46], [-8.44, -2.44, 6.94], [-2.11, 3.66, 8.19], [-2.11, 6.09, 8.08], [-8.44, -2.44, 9.37], [-2.11, 6.09, 10.6], [-2.11, 3.66, 11.84], [-8.44, -2.44, 11.84], [-2.11, 6.09, 13.09], [-8.44, -2.44, 14.36], [-2.11, 3.66, 15.61], [-2.11, 6.09, 15.61], [-8.44, -2.44, 16.86], [-2.11, 6.09, 18.12], [-2.11, 3.66, 19.37], [-8.44, -2.44, 19.37], [-2.11, 6.09, 20.62], [-8.44, -2.44, 21.89], [-2.1, 3.67, 23.1], [-2.11, 6.1, 23.11], [-8.39, -2.48, 24.42], [-2.06, 5.94, 25.52], [-2.11, 3.65, 27.29], [-8.5, -2.36, 27.13], [-2.26, 6.26, 27.78], [-2.11, 8.53, 6.94], [-4.22, 7.31, 8.19], [-2.11, -1.22, 8.08], [-2.11, 8.53, 9.37], [-2.11, -1.22, 10.6], [-4.22, 7.31, 11.84], [-2.11, 8.53, 11.84], [-2.11, -1.22, 13.09], [-2.11, 8.53, 14.36], [-4.22, 7.31, 15.61], [-2.11, -1.22, 15.61], [-2.11, 8.53, 16.86], [-2.11, -1.22, 18.12], [-4.22, 7.31, 19.37], [-2.11, 8.53, 19.37], [-2.11, -1.22, 20.62], [-2.11, 8.53, 21.89], [-4.22, 7.31, 23.05], [-2.11, -1.21, 23.11], [-2.11, 8.51, 24.29], [-2.02, -1.09, 25.52], [-4.22, 7.32, 26.36], [-2.15, 8.56, 26.78], [-2.19, -1.43, 27.79], [-6.35, 1.24, 40.84], [-2.14, 4.88, 41.06], [-3.19, 1.86, 41.06], [-5.27, 4.27, 41.06], [-7.05, 4.89, 38.22], [-4.92, 2.47, 38.3], [-3.88, 5.48, 38.3], [-8.13, 1.85, 38.3], [-3.54, 3.67, 35.62], [-7.76, 0.02, 35.62], [-6.7, 3.06, 35.62], [-4.59, 0.62, 35.62], [-6.35, 1.23, 33.13], [-2.15, 4.92, 32.96], [-3.2, 1.86, 32.99], [-5.31, 4.32, 32.93], [-7.24, 4.86, 30.25], [-5.1, 2.5, 30.49], [-4.06, 5.37, 29.69], [-8.08, 1.69, 30.5], [-8.46, -4.86, 40.84], [-4.25, -1.21, 41.06], [-5.3, -4.23, 41.06], [-7.38, -1.82, 41.06], [-9.16, -1.21, 38.22], [-7.03, -3.62, 38.3], [-5.99, -0.62, 38.3], [-1.8, 3.07, 38.3], [-5.65, -2.42, 35.62], [-1.43, 1.23, 35.62], [-8.81, -3.03, 35.62], [-6.7, -5.47, 35.62], [-8.46, -4.86, 32.88], [-4.19, -1.22, 32.93], [-5.25, -4.26, 32.96], [-7.39, -1.82, 33.0], [-9.05, -1.35, 30.28], [-6.81, -3.5, 30.41], [-5.87, -0.49, 30.49], [-2.03, 3.2, 30.42], [-4.24, 7.33, 40.84], [-8.47, 3.66, 41.06], [-9.52, 0.64, 41.06], [-1.05, -0.61, 41.06], [-2.83, 0.01, 38.22], [-2.81, 8.56, 38.3], [-8.1, -6.71, 38.3], [-3.91, -3.02, 38.3], [-9.87, 2.45, 35.62], [-5.65, 6.11, 35.62], [-2.48, -1.82, 35.62], [-2.48, 6.72, 35.62], [-4.24, 7.32, 32.85], [-8.47, 3.66, 33.0], [-9.55, 0.59, 32.93], [-1.1, -0.62, 32.96], [-2.75, 0.18, 30.26], [-2.65, 8.43, 29.72], [-8.1, -6.98, 30.42], [-3.9, -2.83, 29.71]], "relaxed_positions_A": [[-4.22, -2.44, 6.94], [-6.33, -3.66, 8.19], [-6.33, -1.22, 8.08], [-4.22, -2.44, 9.37], [-6.33, -1.22, 10.6], [-6.33, -3.66, 11.84], [-4.22, -2.44, 11.84], [-6.33, -1.22, 13.09], [-4.22, -2.44, 14.36], [-6.33, -3.66, 15.61], [-6.33, -1.22, 15.61], [-4.22, -2.44, 16.86], [-6.33, -1.22, 18.12], [-6.33, -3.66, 19.37], [-4.22, -2.44, 19.37], [-6.33, -1.22, 20.62], [-4.22, -2.44, 21.89], [-6.32, -3.66, 23.14], [-6.33, -1.23, 23.12], [-4.19, -2.42, 24.33], [-6.31, -1.2, 25.62], [-6.34, -3.64, 27.35], [-4.23, -2.49, 26.8], [-6.42, -1.12, 28.05], [-6.33, 1.22, 6.94], [-8.44, -0.0, 8.19], [-8.44, 2.44, 8.08], [-6.33, 1.22, 9.37], [-8.44, 2.44, 10.6], [-8.44, 0.0, 11.84], [-6.33, 1.22, 11.84], [-8.44, 2.44, 13.09], [-6.33, 1.22, 14.36], [-8.44, 0.0, 15.61], [-8.44, 2.44, 15.61], [-6.33, 1.22, 16.86], [-8.44, 2.44, 18.12], [-8.44, 0.0, 19.37], [-6.33, 1.22, 19.37], [-8.44, 2.44, 20.62], [-6.33, 1.22, 21.89], [-8.43, -0.01, 23.15], [-8.46, 2.44, 23.12], [-6.34, 1.22, 24.33], [-8.44, 2.42, 25.62], [-8.47, 0.06, 26.93], [-6.33, 1.22, 26.77], [-8.32, 2.46, 28.04], [-2.11, 1.22, 6.94], [-4.22, -0.0, 8.19], [-4.22, 2.44, 8.08], [-2.11, 1.22, 9.37], [-4.22, 2.44, 10.6], [-4.22, 0.0, 11.84], [-2.11, 1.22, 11.84], [-4.22, 2.44, 13.09], [-2.11, 1.22, 14.36], [-4.22, 0.0, 15.61], [-4.22, 2.44, 15.61], [-2.11, 1.22, 16.86], [-4.22, 2.44, 18.12], [-4.22, 0.0, 19.37], [-2.11, 1.22, 19.37], [-4.22, 2.44, 20.62], [-2.11, 1.22, 21.89], [-4.22, 0.01, 23.15], [-4.21, 2.45, 23.12], [-2.09, 1.29, 24.44], [-4.24, 2.44, 25.62], [-4.26, -0.05, 26.95], [-2.15, 1.13, 27.14], [-4.26, 2.32, 28.05], [-4.22, 4.88, 6.94], [-6.33, 3.66, 8.19], [-6.33, 6.09, 8.08], [-4.22, 4.87, 9.37], [-6.33, 6.09, 10.6], [-6.33, 3.66, 11.84], [-4.22, 4.87, 11.84], [-6.33, 6.09, 13.09], [-4.22, 4.87, 14.36], [-6.33, 3.66, 15.61], [-6.33, 6.09, 15.61], [-4.22, 4.87, 16.86], [-6.33, 6.09, 18.12], [-6.33, 3.66, 19.37], [-4.22, 4.87, 19.37], [-6.33, 6.09, 20.62], [-4.22, 4.87, 21.89], [-6.35, 3.65, 23.15], [-6.33, 6.09, 23.11], [-4.25, 4.89, 24.32], [-6.5, 6.12, 25.56], [-6.28, 3.65, 26.93], [-4.18, 4.9, 26.8], [-6.12, 6.15, 27.86], [-8.44, 4.88, 6.94], [-0.0, -0.0, 8.19], [-8.44, -4.87, 8.08], [-8.44, 4.87, 9.37], [-8.44, -4.87, 10.6], [0.0, 0.0, 11.84], [-8.44, 4.87, 11.84], [-8.44, -4.87, 13.09], [-8.44, 4.87, 14.36], [0.0, 0.0, 15.61], [-8.44, -4.87, 15.61], [-8.44, 4.87, 16.86], [-8.44, -4.87, 18.12], [0.0, 0.0, 19.37], [-8.44, 4.87, 19.37], [-8.44, -4.87, 20.62], [-8.44, 4.87, 21.89], [-0.01, -0.0, 23.14], [-8.44, -4.87, 23.25], [-8.51, 4.85, 24.44], [-8.44, -4.88, 25.89], [-8.43, -7.32, 27.34], [-8.35, 4.89, 27.12], [-8.46, -4.87, 28.48], [-8.44, -2.44, 6.94], [-2.11, 3.66, 8.19], [-2.11, 6.09, 8.08], [-8.44, -2.44, 9.37], [-2.11, 6.09, 10.6], [-2.11, 3.66, 11.84], [-8.44, -2.44, 11.84], [-2.11, 6.09, 13.09], [-8.44, -2.44, 14.36], [-2.11, 3.66, 15.61], [-2.11, 6.09, 15.61], [-8.44, -2.44, 16.86], [-2.11, 6.09, 18.12], [-2.11, 3.66, 19.37], [-8.44, -2.44, 19.37], [-2.11, 6.09, 20.62], [-8.44, -2.44, 21.89], [-2.11, 3.67, 23.14], [-2.11, 6.09, 23.11], [-8.39, -2.49, 24.44], [-2.05, 5.94, 25.56], [-2.12, 3.65, 27.34], [-8.5, -2.36, 27.14], [-2.27, 6.27, 27.86], [-2.11, 8.53, 6.94], [-4.22, 7.31, 8.19], [-2.11, -1.22, 8.08], [-2.11, 8.53, 9.37], [-2.11, -1.22, 10.6], [-4.22, 7.31, 11.84], [-2.11, 8.53, 11.84], [-2.11, -1.22, 13.09], [-2.11, 8.53, 14.36], [-4.22, 7.31, 15.61], [-2.11, -1.22, 15.61], [-2.11, 8.53, 16.86], [-2.11, -1.22, 18.12], [-4.22, 7.31, 19.37], [-2.11, 8.53, 19.37], [-2.11, -1.22, 20.62], [-2.11, 8.53, 21.89], [-4.22, 7.31, 23.08], [-2.11, -1.21, 23.11], [-2.11, 8.5, 24.32], [-2.01, -1.09, 25.56], [-4.22, 7.31, 26.4], [-2.16, 8.56, 26.79], [-2.17, -1.45, 27.86], [-6.36, 1.24, 40.91], [-2.16, 4.89, 41.13], [-3.2, 1.87, 41.13], [-5.29, 4.28, 41.13], [-7.06, 4.9, 38.29], [-4.94, 2.48, 38.37], [-3.89, 5.48, 38.37], [-8.15, 1.86, 38.37], [-3.55, 3.68, 35.69], [-7.77, 0.02, 35.69], [-6.72, 3.07, 35.68], [-4.61, 0.63, 35.69], [-6.37, 1.23, 33.2], [-2.18, 4.92, 33.02], [-3.2, 1.86, 33.1], [-5.32, 4.34, 33.01], [-7.22, 4.87, 30.4], [-5.07, 2.49, 30.58], [-4.07, 5.33, 29.77], [-8.08, 1.69, 30.58], [-8.47, -4.85, 40.91], [-4.27, -1.2, 41.13], [-5.31, -4.22, 41.13], [-7.4, -1.82, 41.13], [-9.18, -1.2, 38.29], [-7.05, -3.62, 38.37], [-6.01, -0.61, 38.37], [-1.82, 3.08, 38.37], [-5.66, -2.42, 35.69], [-1.44, 1.24, 35.69], [-8.83, -3.03, 35.68], [-6.72, -5.46, 35.69], [-8.48, -4.85, 32.96], [-4.2, -1.22, 33.02], [-5.26, -4.23, 33.02], [-7.39, -1.81, 33.1], [-9.05, -1.37, 30.4], [-6.83, -3.54, 30.47], [-5.86, -0.5, 30.58], [-2.0, 3.18, 30.46], [-4.25, 7.34, 40.91], [-8.49, 3.67, 41.13], [-9.53, 0.65, 41.13], [-1.06, -0.6, 41.13], [-2.84, 0.02, 38.29], [-2.83, 8.57, 38.37], [-8.12, -6.7, 38.37], [-3.93, -3.01, 38.37], [-9.88, 2.46, 35.69], [-5.66, 6.12, 35.69], [-2.5, -1.81, 35.68], [-2.5, 6.72, 35.69], [-4.27, 7.33, 33.08], [-8.49, 3.66, 33.1], [-9.58, 0.59, 33.02], [-1.09, -0.64, 33.01], [-2.73, 0.17, 30.39], [-2.61, 8.43, 29.82], [-8.09, -6.94, 30.45], [-3.9, -2.82, 29.81]], "largest_force_eV_per_A": 0.052}, "run_times": ["structure search with the learned potential PET-MAD and D3 (228 atoms): 200 s on 16 vCPUs (Intel Xeon).", "r²SCAN+rVV10 potentials and edges of a bulk crystal in our DFT code (8 atoms): 4 s on 16 vCPUs (AMD EPYC).", "HSE06 band edges of a bulk crystal in our DFT code (8 atoms): 5 s on 16 vCPUs (AMD EPYC).", "r²SCAN+rVV10 relaxation of a slab in our DFT code, 3 runs (60 to 228 atoms): 87 to 425 s each on 16 vCPUs (AMD EPYC).", "r²SCAN+rVV10 single point of a slab in our DFT code (228 atoms): 345 s on 60 vCPUs (Intel Xeon).", "r²SCAN+rVV10 single point of a slab in our DFT code, 2 runs (60 to 168 atoms): 73 to 172 s each on 16 vCPUs (AMD EPYC, Intel Xeon)."]}